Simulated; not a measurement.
{"material": "C2/c Y₂MoO₆(100) on F-43m AlP(100)", "family": "junctions of semiconductors and insulators", "design": {"substrate": "AlP", "film": "Y2MoO6", "fit": 1}, "method": "One abrupt interface between two stoichiometric slabs in vacuum, at 0 K, with the film strained to the substrate. Indices are on the axes of each space group's standard setting. Each crystal was relaxed beforehand in r²SCAN+rVV10 in VASP. The learned potential PET-MAD ranked its faces and endings, and with D3 chose the arrangement, and but for magnetic metals and some other magnets set the film's thinning and inner displacements and each slab's far face, which DFT holds as they are. r²SCAN+rVV10 in our DFT code (PAW, 480 eV, dipole correction) relaxed up to 6 Å on each side of the interface, and the same atoms of each slab alone, for up to three pairs of endings. The values are those of the pair with the highest work of separation less the cost of its two cuts, which is the potential's less what the bare slabs gain in DFT. That pair's bare substrate is then looked up in a table, made once beforehand, of the slabs that this library's calculations relaxed for the same cut of that face. The lowest in the same cell and on the same k-mesh is taken, unless one on another mesh, or in a smaller cell that tiles this one, is clearly lower. Any with more paired anions is passed over. The table's slab is run as it stands, in this cell and on this k-mesh, and here it's 0.34 J/m² lower than the search's own. So the work of separation, the substrate's bare levels and the dipole are that slab's. The bare film is the search's own, and may not be its lowest. The field that carries the joined cell's band edges to the interface is still fitted with the search's own slab. Band edges are those of the unstrained bulk crystals in HSE06, plus any spin–orbit shift, lined up by the atoms' potentials in each slab's middle, and followed to the interface along any field there. The spin–orbit shifts of Y₂MoO₆ are from r²SCAN in VASP.", "check_against_measurements": {"summary": "The valence offsets were compared with published measurements on 103 pairs, whatever face was measured, and the conduction offsets on 40, many of them derived from measured gaps. They were 0.91 and 0.93 eV off (root mean square). Half of the valence offsets were within 0.38 eV, but 19 missed by over 1 eV, and the worst by 3.9 eV. Sorted afterwards, those with a face that is said to be made neutral by a partly filled plane, or with a warning of a field, did no better than predicting no change, and those with a gap of over 6 eV were about 1.2 eV off. The work and the dipole are unchecked. About a fifth of the library was added after this comparison: most of its magnets, ordered alloys and semimetals, every crystal of over 24 atoms, and those with Pr, Nd or a noble gas.", "properties": {"valence offset": {"bar": "missed, with a mean error in a change of 0.92 eV, against a bar of 0.35 and 1.76 for predicting no change", "least_change_taken_as_resolved": "0.95 eV"}, "conduction offset": {"bar": "missed, with a mean error in a change of 0.70 eV, against a bar of 0.35 and 1.42 for predicting no change", "least_change_taken_as_resolved": "0.95 eV"}}}, "known_limit": "Our DFT code often warns that a k-mesh, which is shifted off Γ, lacks the crystal's symmetry. For 107 bulk crystals with that warning, the HSE06 gaps were within 0.1 eV of VASP's. Its effect on the slabs is untested.", "warnings": ["Only those faces of Y₂MoO₆ that have small cells were tried, so it may have one of lower energy.", "Nothing tests how far the two crystals would react in time, or whether this interface could be grown. Other faces, endings or oxygen contents can give very different values."], "caution": "Some of these results are doubtful; see the notes after them.", "substrate": {"formula": "AlP", "space_group": "F-43m", "lattice_lengths_A": [5.464, 5.464, 5.464], "face": "(100)", "cells_in_the_ending": 2, "outer_planes_before_relaxing": "P, Al₂ at 1.4 Å, P₂ at 2.7 Å", "on_the_relaxed_bare_face": "each element's outermost atom lies at a depth of 0.0 Å for P and 1.3 Å for Al", "hse06_gap_eV": 2.27, "r2scan_rvv10_gap_without_spin_orbit_coupling_eV": 1.86, "spin_orbit_coupling_included": false, "bare_ionisation_energy_eV": null, "bare_electron_affinity_eV": null}, "film": {"formula": "Y2MoO6", "space_group": "C2/c", "lattice_lengths_A": [16.307, 10.98, 5.335], "face": "(100)", "cells_in_the_ending": 1, "outer_planes_before_relaxing": "O₄, Y₂Mo₂ at 1.1 Å, O₄ at 2.1 Å, O₄ at 2.5 Å", "on_the_relaxed_bare_face": "each element's outermost atom lies at a depth of 0.0 Å for O, 1.1 Å for Mo and 1.3 Å for Y", "note": "The lattice lengths are the unstrained crystal's, and the bare levels the strained film's.", "hse06_gap_eV": 3.33, "r2scan_rvv10_gap_without_spin_orbit_coupling_eV": 2.3, "spin_orbit_coupling_included": true, "bare_ionisation_energy_eV": 7.04, "bare_electron_affinity_eV": 3.71}, "fit": "1 cell of Y₂MoO₆(100) on 4 of AlP(100), with [001] along [001], in 59.7 Å² and 164 atoms; the film is strained by +2.4% and −0.5% in the plane and −0.5% along its normal", "values": {"valence_offset_eV": -1.58, "conduction_offset_eV": -0.52, "work_of_separation_J_per_m2": 1.29, "shortest_distance_across_A": 1.67, "interface_dipole_eV": null, "alignment": "staggered (type II), with the lower conduction edge in Y₂MoO₆ and the higher valence edge in AlP"}, "standard_errors": {"valence_offset_eV": 0.14, "conduction_offset_eV": 0.14, "shortest_distance_across_A": 0.04, "interface_dipole_eV": null}, "definitions": {"valence_offset_eV": "The film's valence edge less the substrate's.", "conduction_offset_eV": "The film's conduction edge less the substrate's.", "work_of_separation_J_per_m2": "The energy to part the interface into two relaxed slabs, with the film still strained.", "shortest_distance_across_A": "The shortest distance between an atom of the substrate and one of the film.", "interface_dipole_eV": "How far joining raises the film's levels against the substrate's, from where a common vacuum level puts them.", "standard_errors": "Rough allowances for tied endings or joined cells, a field in a slab, charge in r²SCAN's bands or a semimetal's gap on the k-mesh. They aren't statistical, and leave out the method's own error."}, "search": ["the learned potential PET-MAD, with D3's dispersion, relaxed 32 placings of 2 pairs of endings, and has a work of separation of 1.56 J/m² for this one, against its own bare slabs", "AlP(100) is made neutral by a partly filled outer plane, and ends, before relaxing and in 2 cells of its face, in P, Al₂ at 1.4 Å, P₂ at 2.7 Å", "Y₂MoO₆ ends, before relaxing and in one cell of its face, in O₄, Y₂Mo₂ at 1.1 Å, O₄ at 2.1 Å, O₄ at 2.5 Å"], "other_endings": null, "bonding": "shortest distance across 1.67 Å (O–P, the film's atom first); contacts within 1.17 times their covalent radii and 0.7 Å of both atoms' shortest: O–P 1.7 per nm² at 1.67 Å, O–Al 6.7 per nm² at 1.83–1.88 Å, Y–P 3.3 per nm² at 2.71–2.77 Å", "structure": {"cell_A": [[3.863, 3.863, 0.0], [-7.727, 7.727, 0.0], [0.0, 0.0, 56.0]], "symbols": "P Al Al P P Al Al P P Al Al P P Al Al P P Al Al P P Al Al P P Al Al P P Al Al P P Al Al P P Al Al P P Al Al P P Al Al P P Al Al P P Al Al P O O O O Y Y Mo Mo O O O O O O O O Y Y Y Y O O O O O O O O Mo Mo Y Y O O O O O O O O Y Y Mo Mo O O O O O O O O Y Y Y Y O O O O O O O O Mo Mo Y Y O O O O O O O O Y Y Mo Mo O O O O O O O O Y Y Y Y O O O O O O O O Mo Mo Y Y O O O O", "substrate_atoms": 56, "positions_from_the_learned_potential_A": [[-1.93, 3.85, 6.76], [-7.23, 7.73, 8.45], [-0.5, 3.87, 8.46], [-0.0, 5.8, 9.73], [0.0, 1.93, 9.73], [-1.93, 5.83, 11.11], [1.93, 5.76, 11.1], [-1.93, 3.86, 12.44], [1.93, 3.86, 12.48], [-3.86, 3.86, 13.83], [0.0, 3.86, 13.83], [0.0, 5.8, 15.19], [0.0, 1.93, 15.19], [1.93, 1.93, 16.56], [-1.93, 1.93, 16.56], [-1.93, 3.86, 17.92], [1.93, 3.86, 17.92], [-3.86, 3.86, 19.29], [0.0, 3.86, 19.29], [0.0, 5.79, 20.65], [0.03, 1.95, 20.7], [-2.01, 5.9, 21.88], [1.94, 5.74, 22.01], [-1.97, 4.02, 23.32], [2.1, 3.82, 23.33], [0.07, 0.17, 24.83], [0.13, 4.11, 24.52], [-0.12, 2.24, 25.82], [-5.79, 7.71, 6.76], [-3.37, 3.86, 8.45], [-4.36, 7.73, 8.46], [-3.87, 9.66, 9.73], [-3.86, 5.79, 9.73], [1.93, 1.96, 11.11], [-1.93, 9.63, 11.1], [-5.79, 7.72, 12.44], [-1.93, 7.73, 12.48], [-7.73, 7.73, 13.83], [-3.86, 7.73, 13.83], [-3.86, 9.66, 15.19], [-3.86, 5.8, 15.19], [-1.93, 5.8, 16.56], [-5.8, 5.8, 16.56], [-5.8, 7.73, 17.92], [-1.93, 7.73, 17.92], [-7.73, 7.73, 19.29], [-3.86, 7.73, 19.29], [-3.84, 9.65, 20.67], [-3.94, 5.79, 20.62], [-5.73, 9.58, 22.06], [-1.94, 9.66, 22.08], [-5.69, 7.68, 23.53], [-2.03, 7.69, 23.39], [-0.22, 6.66, 24.49], [-3.84, 7.16, 25.02], [-3.18, 4.81, 25.09], [-2.95, 7.17, 49.23], [-5.62, 5.97, 49.24], [-0.22, 6.92, 49.12], [-5.87, 8.7, 49.12], [-2.12, 3.11, 47.93], [1.91, 2.94, 47.93], [-1.7, 7.01, 48.11], [-5.77, 7.22, 48.11], [-2.03, 5.37, 47.31], [-3.55, 10.76, 47.32], [-0.09, 3.26, 47.12], [2.06, 4.97, 47.12], [-1.95, 8.35, 46.87], [-4.44, 6.97, 46.87], [0.28, 6.98, 46.5], [-5.8, 9.2, 46.5], [-0.1, 1.31, 45.56], [0.12, 4.96, 45.56], [-3.83, 5.08, 45.6], [-3.85, 8.96, 45.6], [-4.03, 10.91, 44.47], [-1.87, 4.9, 44.46], [-1.83, 9.49, 44.33], [-3.29, 7.1, 44.34], [0.18, 3.03, 44.18], [1.83, 5.24, 44.18], [-5.7, 8.52, 43.97], [-0.38, 7.09, 43.96], [-6.1, 6.95, 43.19], [-1.97, 6.69, 43.2], [1.98, 3.33, 42.97], [-1.73, 3.17, 42.97], [-3.6, 10.42, 42.03], [-2.38, 5.35, 42.03], [-4.81, 6.84, 41.94], [-2.08, 7.97, 41.94], [-1.07, 1.26, 41.5], [0.06, 3.98, 41.5], [-6.15, 9.27, 41.41], [0.36, 6.61, 41.4], [-4.0, 8.63, 40.48], [-4.16, 4.93, 40.47], [0.22, 1.16, 40.25], [-0.05, 5.26, 40.24], [-4.05, 11.17, 39.47], [-1.64, 4.88, 39.48], [-2.21, 8.95, 39.29], [-3.84, 6.72, 39.28], [-0.19, 2.45, 39.09], [1.26, 4.88, 39.09], [-5.7, 8.78, 38.99], [-0.15, 7.09, 38.99], [-2.15, 7.04, 37.87], [-5.75, 6.77, 37.87], [1.93, 2.97, 37.87], [-2.1, 3.12, 37.87], [-2.2, 5.03, 36.74], [-3.89, 10.59, 36.74], [0.01, 3.64, 36.65], [2.43, 5.07, 36.65], [-1.83, 8.72, 36.45], [-4.06, 7.1, 36.45], [0.01, 6.51, 36.27], [-6.26, 8.94, 36.26], [-0.39, 4.93, 35.49], [-0.12, 0.82, 35.5], [-3.9, 5.18, 35.26], [-3.75, 8.89, 35.26], [-1.75, 4.54, 34.33], [3.33, 3.33, 34.33], [0.9, 4.83, 34.24], [-0.23, 2.09, 34.24], [-3.09, 6.97, 33.8], [-5.82, 5.83, 33.8], [-0.43, 7.26, 33.71], [-5.52, 8.46, 33.7], [-2.15, 2.75, 32.77], [1.56, 2.91, 32.77], [-1.8, 6.87, 32.54], [-5.92, 7.11, 32.54], [-2.13, 5.3, 31.71], [-3.64, 10.64, 31.71], [-0.35, 3.04, 31.61], [1.84, 4.7, 31.55], [-2.18, 8.2, 31.38], [-4.59, 6.72, 31.39], [0.04, 6.83, 31.2], [-5.97, 8.94, 31.25], [-0.27, 1.09, 30.25], [-0.05, 4.74, 30.26], [-4.0, 4.89, 30.14], [-4.06, 8.79, 30.16], [-4.11, 10.68, 28.97], [-2.06, 4.8, 28.98], [-1.94, 9.35, 28.7], [-3.4, 6.95, 28.94], [-0.08, 2.86, 28.91], [1.64, 4.93, 28.72], [-5.85, 8.45, 28.47], [-0.45, 6.99, 28.27], [-6.33, 6.87, 27.69], [-2.09, 6.45, 27.79], [1.78, 2.98, 27.74], [-1.93, 2.94, 27.75], [-3.89, 10.74, 26.36], [-2.23, 4.92, 26.47], [-5.1, 6.85, 26.36], [-2.63, 7.48, 26.37]], "relaxed_positions_A": [[-1.93, 3.85, 6.76], [-7.23, 7.73, 8.45], [-0.5, 3.87, 8.46], [-0.0, 5.8, 9.73], [0.0, 1.93, 9.73], [-1.93, 5.83, 11.11], [1.93, 5.76, 11.1], [-1.93, 3.86, 12.44], [1.93, 3.86, 12.48], [-3.86, 3.86, 13.83], [0.0, 3.86, 13.83], [0.0, 5.8, 15.19], [0.0, 1.93, 15.19], [1.93, 1.93, 16.56], [-1.93, 1.93, 16.56], [-1.93, 3.86, 17.92], [1.93, 3.86, 17.92], [-3.86, 3.86, 19.29], [0.0, 3.86, 19.29], [0.04, 5.79, 20.65], [0.03, 1.95, 20.7], [-1.97, 5.84, 21.88], [1.95, 5.77, 22.07], [-1.9, 3.98, 23.34], [2.05, 3.87, 23.42], [0.1, 0.11, 24.84], [0.07, 4.23, 24.66], [0.01, 2.2, 25.79], [-5.79, 7.71, 6.76], [-3.37, 3.86, 8.45], [-4.36, 7.73, 8.46], [-3.87, 9.66, 9.73], [-3.86, 5.79, 9.73], [1.93, 1.96, 11.11], [-1.93, 9.63, 11.1], [-5.79, 7.72, 12.44], [-1.93, 7.73, 12.48], [-7.73, 7.73, 13.83], [-3.86, 7.73, 13.83], [-3.86, 9.66, 15.19], [-3.86, 5.8, 15.19], [-1.93, 5.8, 16.56], [-5.8, 5.8, 16.56], [-5.8, 7.73, 17.92], [-1.93, 7.73, 17.92], [-7.73, 7.73, 19.29], [-3.86, 7.73, 19.29], [-3.87, 9.66, 20.67], [-3.92, 5.79, 20.61], [-5.76, 9.61, 22.11], [-1.94, 9.68, 22.06], [-5.67, 7.66, 23.53], [-2.08, 7.68, 23.26], [-0.89, 6.79, 25.07], [-3.77, 7.06, 24.98], [-3.22, 4.65, 25.01], [-2.77, 6.94, 49.19], [-5.43, 5.74, 49.19], [-0.04, 6.69, 49.07], [-5.69, 8.47, 49.07], [-1.93, 2.88, 47.88], [2.1, 2.71, 47.88], [-1.52, 6.78, 48.06], [-5.59, 6.99, 48.06], [-1.84, 5.14, 47.27], [-3.37, 10.53, 47.27], [0.09, 3.03, 47.07], [2.25, 4.74, 47.07], [-1.76, 8.12, 46.82], [-4.26, 6.75, 46.82], [0.46, 6.76, 46.45], [-5.62, 8.97, 46.45], [0.08, 1.08, 45.51], [0.3, 4.73, 45.51], [-3.65, 4.85, 45.55], [-3.66, 8.73, 45.56], [-3.85, 10.68, 44.42], [-1.69, 4.67, 44.41], [-1.64, 9.26, 44.28], [-3.1, 6.87, 44.29], [0.36, 2.8, 44.13], [2.02, 5.01, 44.13], [-5.52, 8.29, 43.93], [-0.19, 6.86, 43.91], [-5.92, 6.72, 43.14], [-1.79, 6.46, 43.15], [2.16, 3.1, 42.92], [-1.55, 2.94, 42.92], [-3.41, 10.19, 41.98], [-2.2, 5.12, 41.98], [-4.63, 6.61, 41.89], [-1.9, 7.74, 41.89], [-0.89, 1.03, 41.45], [0.24, 3.75, 41.45], [-5.96, 9.04, 41.36], [0.55, 6.38, 41.35], [-3.82, 8.4, 40.43], [-3.97, 4.7, 40.43], [0.4, 0.93, 40.2], [0.14, 5.03, 40.19], [-3.87, 10.94, 39.42], [-1.46, 4.65, 39.43], [-2.03, 8.72, 39.24], [-3.66, 6.49, 39.24], [-0.0, 2.22, 39.04], [1.44, 4.65, 39.04], [-5.52, 8.55, 38.95], [0.04, 6.86, 38.95], [-1.96, 6.81, 37.82], [-5.56, 6.54, 37.82], [2.11, 2.74, 37.82], [-1.92, 2.89, 37.82], [-2.02, 4.8, 36.69], [-3.7, 10.36, 36.69], [0.19, 3.41, 36.6], [2.61, 4.84, 36.6], [-1.64, 8.49, 36.4], [-3.87, 6.87, 36.41], [0.2, 6.28, 36.22], [-6.07, 8.71, 36.21], [-0.2, 4.7, 35.44], [0.06, 0.59, 35.45], [-3.72, 4.95, 35.21], [-3.56, 8.66, 35.22], [-1.57, 4.31, 34.28], [3.51, 3.1, 34.28], [1.08, 4.6, 34.19], [-0.05, 1.86, 34.19], [-2.9, 6.74, 33.75], [-5.64, 5.6, 33.75], [-0.25, 7.03, 33.66], [-5.33, 8.23, 33.65], [-1.97, 2.52, 32.72], [1.74, 2.68, 32.72], [-1.61, 6.64, 32.49], [-5.74, 6.88, 32.49], [-1.95, 5.05, 31.69], [-3.47, 10.41, 31.69], [-0.16, 2.8, 31.59], [2.02, 4.47, 31.53], [-2.01, 7.95, 31.31], [-4.42, 6.48, 31.33], [0.23, 6.59, 31.18], [-5.79, 8.71, 31.2], [-0.09, 0.84, 30.21], [0.11, 4.51, 30.24], [-3.86, 4.66, 30.08], [-3.88, 8.49, 30.06], [-3.97, 10.44, 28.95], [-1.9, 4.52, 29.02], [-1.82, 9.13, 28.63], [-3.25, 6.68, 28.81], [0.09, 2.63, 28.91], [1.81, 4.7, 28.72], [-5.74, 8.23, 28.46], [-0.28, 6.73, 28.36], [-6.21, 6.66, 27.64], [-1.84, 6.09, 27.76], [1.91, 2.76, 27.73], [-1.79, 2.71, 27.75], [-3.78, 10.62, 26.33], [-2.41, 4.6, 26.47], [-4.95, 6.75, 26.35], [-2.33, 7.21, 26.17]], "largest_force_eV_per_A": 0.069}, "notes_on_the_results": {"warnings": ["Alone, the slab of AlP has states deep in its gap, as a face that isn't fully reconstructed does. Its bare levels, the dipole and the work may therefore be far from a real surface's, and so may the line-up where the crystals hardly bond.", "The joined cell has next to no gap in r²SCAN, so the offsets depend on how the states there are filled.", "The joined cell has rearranged, moving an atom of P in AlP by 1.7 Å, and another search could end elsewhere.", "Alone, the slab of AlP has rearranged, moving an atom of P by 4.1 Å. Its bare levels are that slab's, and the work is measured against it.", "The method joins the film to the table's slab again only where under 0.5 J/m² of work is left, so this joined cell is the search's own, and may not be the lowest. A lower one would have a higher work, and could have another line-up and dipole.", "The comparison with measurements had each search's own bare slabs and joined cell, so it doesn't test a work that is found this way.", "Another pair of endings ties with the first, in this ranking or in the potential's alone, so its values could have come first."], "why_null": "Values of bare_ionisation_energy_eV, bare_electron_affinity_eV, interface_dipole_eV and other_endings that aren't known to be sound are left out."}, "run_times": ["structure search with the learned potential PET-MAD and D3 (164 atoms): 501 s on 16 vCPUs (AMD EPYC).", "r²SCAN+rVV10 potentials and edges of a bulk crystal in our DFT code, 2 runs (2 to 36 atoms): 12 to 29 s each on 16 vCPUs (AMD EPYC, Intel Xeon).", "HSE06 band edges of a bulk crystal in our DFT code (2 atoms): 4 s on 16 vCPUs (AMD EPYC).", "HSE06 band edges of a bulk crystal in our DFT code (36 atoms): 14 s on 60 vCPUs (AMD EPYC).", "r²SCAN+rVV10 relaxation of a slab in our DFT code, 5 runs (56 to 164 atoms): 45 to 2,097 s each on 16 vCPUs (Intel Xeon).", "r²SCAN+rVV10 single point of a slab in our DFT code, 5 runs (56 to 164 atoms): 23 to 267 s each on 16 vCPUs (Intel Xeon).", "r²SCAN+rVV10 single point of the table's slab in our DFT code (56 atoms): 19 s on 16 vCPUs (AMD EPYC).", "HSE06 band edges of AlP, at listed points and over the zone, in our DFT code (2 atoms): 7 s on 16 vCPUs (Intel Xeon).", "HSE06 band edges of Y₂MoO₆, at listed points and over the zone, in our DFT code (36 atoms): 31 s on 16 vCPUs (AMD EPYC)."]}